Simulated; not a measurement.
{"material": "I4₁/a HfGeO₄(001) on Fd-3m Ge(111)", "family": "junctions of semiconductors and insulators", "design": {"substrate": "Ge", "film": "HfGeO4", "fit": 1}, "method": "One abrupt interface between two stoichiometric slabs in vacuum, at 0 K, with the film strained to the substrate. Indices are on the axes of each space group's standard setting. Each crystal was relaxed beforehand in r²SCAN+rVV10 in VASP. The learned potential PET-MAD ranked its faces and endings, and with D3 chose the arrangement, and but for magnetic metals and some other magnets set the film's thinning and inner displacements and each slab's far face, which DFT holds as they are. r²SCAN+rVV10 in our DFT code (PAW, 480 eV, dipole correction) relaxed up to 6 Å on each side of the interface, and the same atoms of each slab alone, for up to three pairs of endings. The values are those of the pair with the highest work of separation less the cost of its two cuts, which is the potential's less what the bare slabs gain in DFT. Band edges are those of the unstrained bulk crystals in HSE06, plus any spin–orbit shift from r²SCAN in VASP, lined up by the atoms' potentials in each slab's middle, and followed to the interface along any field there.", "check_against_measurements": {"summary": "The valence offsets were compared with published measurements on 103 pairs, whatever face was measured, and the conduction offsets on 40, many of them derived from measured gaps. They were 0.91 and 0.93 eV off (root mean square). Half of the valence offsets were within 0.38 eV, but 19 missed by over 1 eV, and the worst by 3.9 eV. Sorted afterwards, those with a face that is said to be made neutral by a partly filled plane, or with a warning of a field, did no better than predicting no change, and those with a gap of over 6 eV were about 1.2 eV off. The work and the dipole are unchecked. About a fifth of the library was added after this comparison: most of its magnets, ordered alloys and semimetals, every crystal of over 24 atoms, and those with Pr, Nd or a noble gas.", "properties": {"valence offset": {"bar": "missed, with a mean error in a change of 0.92 eV, against a bar of 0.35 and 1.76 for predicting no change", "least_change_taken_as_resolved": "0.95 eV"}, "conduction offset": {"bar": "missed, with a mean error in a change of 0.70 eV, against a bar of 0.35 and 1.42 for predicting no change", "least_change_taken_as_resolved": "0.95 eV"}}}, "known_limit": "Our DFT code often warns that a k-mesh, which is shifted off Γ, lacks the crystal's symmetry. For 107 bulk crystals with that warning, the HSE06 gaps were within 0.1 eV of VASP's. Its effect on the slabs is untested.", "warnings": ["Nothing tests how far the two crystals would react in time, or whether this interface could be grown. Other faces, endings or oxygen contents can give very different values."], "caution": "Some of these results are doubtful; see the notes after them.", "substrate": {"formula": "Ge", "space_group": "Fd-3m", "lattice_lengths_A": [5.658, 5.658, 5.658], "face": "(111)", "cells_in_the_ending": 1, "outer_planes_before_relaxing": "Ge, Ge at 0.8 Å", "hse06_gap_eV": 0.67, "r2scan_rvv10_gap_without_spin_orbit_coupling_eV": 0.44, "spin_orbit_coupling_included": true, "bare_ionisation_energy_eV": 4.67, "bare_electron_affinity_eV": 4.0}, "film": {"formula": "HfGeO4", "space_group": "I4_1/a", "lattice_lengths_A": [4.846, 4.846, 10.453], "face": "(001)", "cells_in_the_ending": 1, "outer_planes_before_relaxing": "O₂, HfGe at 0.9 Å, O₂ at 1.7 Å, O₂ at 2.6 Å", "on_the_relaxed_bare_face": "each element's outermost atom lies at a depth of 0.0 Å for O, 0.8 Å for Ge and 1.0 Å for Hf", "note": "The lattice lengths are the unstrained crystal's, and the bare levels the strained film's.", "hse06_gap_eV": 6.24, "r2scan_rvv10_gap_without_spin_orbit_coupling_eV": 5.04, "spin_orbit_coupling_included": true, "bare_ionisation_energy_eV": 8.99, "bare_electron_affinity_eV": 2.75}, "fit": "3 cells of HfGeO₄(001) on 5 of Ge(111), with [110] along [1-21], in 69.3 Å² and 201 atoms; the film is strained by +1.1% and −2.7% in the plane and +0.7% along its normal", "values": {"valence_offset_eV": -4.15, "conduction_offset_eV": 1.42, "work_of_separation_J_per_m2": 0.57, "shortest_distance_across_A": 2.04, "interface_dipole_eV": 0.17, "alignment": "straddling (type I), with the lower conduction edge in Ge and the higher valence edge in Ge"}, "standard_errors": {}, "definitions": {"valence_offset_eV": "The film's valence edge less the substrate's.", "conduction_offset_eV": "The film's conduction edge less the substrate's.", "work_of_separation_J_per_m2": "The energy to part the interface into two relaxed slabs, with the film still strained.", "shortest_distance_across_A": "The shortest distance between an atom of the substrate and one of the film.", "interface_dipole_eV": "How far joining raises the film's levels against the substrate's, from where a common vacuum level puts them."}, "search": ["the learned potential PET-MAD, with D3's dispersion, relaxed 32 placings, and has a work of separation of 0.64 J/m² for this one", "Ge ends, before relaxing and in one cell of its face, in Ge, Ge at 0.8 Å", "HfGeO₄ ends, before relaxing and in one cell of its face, in O₂, HfGe at 0.9 Å, O₂ at 1.7 Å, O₂ at 2.6 Å", "the far face of Ge, away from the interface, is capped with hydrogen, which the count of atoms includes"], "other_endings": [], "bonding": "shortest distance across 2.04 Å (O–Ge, the film's atom first); contacts within 1.17 times their covalent radii and 0.7 Å of both atoms' shortest: O–Ge 2.9 per nm² at 2.04–2.10 Å, Ge–Ge 1.4 per nm² at 2.52 Å, Hf–Ge 1.4 per nm² at 2.85 Å", "structure": {"cell_A": [[0.0, 6.93, 0.0], [-10.002, -3.465, 0.0], [0.0, 0.0, 56.0]], "symbols": "Ge Ge Ge Ge Ge Ge Ge Ge Ge Ge Ge Ge Ge Ge H Ge Ge Ge Ge Ge Ge Ge Ge Ge Ge Ge Ge Ge Ge H Ge Ge Ge Ge Ge Ge Ge Ge Ge Ge Ge Ge Ge Ge H Ge Ge Ge Ge Ge Ge Ge Ge Ge Ge Ge Ge Ge Ge H Ge Ge Ge Ge Ge Ge Ge Ge Ge Ge Ge Ge Ge Ge H O O Hf Ge O O O O Hf Ge O O O O Hf Ge O O O O Hf Ge O O O O Hf Ge O O O O Hf Ge O O O O Hf Ge O O O O Hf Ge O O O O Hf Ge O O O O Hf Ge O O O O Hf Ge O O O O Hf Ge O O O O Hf Ge O O O O Hf Ge O O O O Hf Ge O O O O Hf Ge O O O O Hf Ge O O O O Hf Ge O O O O Hf Ge O O O O Hf Ge O O O O Hf Ge O O", "substrate_atoms": 75, "positions_from_the_learned_potential_A": [[-5.99, 1.16, 8.76], [-7.99, 2.31, 9.54], [-7.99, 2.31, 11.99], [-7.99, 0.0, 12.81], [-8.0, -0.0, 15.26], [-6.0, 1.15, 16.08], [-6.0, 1.15, 18.53], [-8.0, 2.31, 19.34], [-8.0, 2.31, 21.79], [-8.0, -0.0, 22.61], [-7.98, -0.0, 25.07], [-6.0, 1.17, 25.93], [-5.96, 1.06, 28.4], [-7.92, 2.35, 29.12], [-5.99, 1.16, 7.22], [-1.99, 1.16, 8.76], [-3.99, 2.31, 9.54], [-3.99, 2.31, 11.99], [-3.99, 0.0, 12.81], [-4.0, -0.0, 15.26], [-2.0, 1.15, 16.08], [-2.0, 1.15, 18.53], [-4.0, 2.31, 19.34], [-4.0, 2.31, 21.79], [-4.0, -0.0, 22.61], [-4.01, 0.01, 25.05], [-2.02, 1.15, 25.92], [-2.06, 0.97, 28.37], [-3.97, 2.4, 28.99], [-1.99, 1.16, 7.22], [-3.99, 4.62, 8.76], [-5.99, -1.15, 9.54], [-5.99, -1.15, 11.99], [-5.99, 3.47, 12.81], [-6.0, 3.46, 15.26], [-4.0, 4.62, 16.08], [-4.0, 4.62, 18.53], [-6.0, -1.15, 19.34], [-6.0, -1.15, 21.79], [-6.0, 3.46, 22.61], [-6.05, 3.47, 25.06], [-4.01, 4.61, 25.77], [-3.97, 4.68, 28.16], [-5.93, -1.27, 29.2], [-3.99, 4.62, 7.22], [-7.99, -2.31, 8.76], [-9.99, -1.15, 9.54], [-9.99, -1.15, 11.99], [-10.0, 3.47, 12.81], [0.0, 0.0, 15.26], [-8.0, -2.31, 16.08], [-8.0, -2.31, 18.53], [-10.0, -1.15, 19.34], [-10.0, -1.15, 21.79], [0.0, 0.0, 22.61], [-0.02, 0.0, 25.06], [-8.05, -2.3, 25.94], [-8.02, -2.24, 28.41], [-0.17, 2.36, 29.07], [-7.99, -2.31, 7.22], [-9.99, 1.16, 8.76], [-1.99, 5.78, 9.54], [-1.99, 5.78, 11.99], [-1.99, 3.47, 12.81], [-2.0, 3.46, 15.26], [-0.0, 4.62, 16.08], [-0.0, 4.62, 18.53], [-2.0, 5.77, 19.34], [-2.0, 5.77, 21.79], [-2.0, 3.46, 22.61], [-1.97, 3.46, 25.06], [-9.97, 1.16, 25.91], [-0.04, 4.7, 28.36], [-2.08, 5.62, 29.36], [-9.99, 1.16, 7.22], [-9.13, -2.22, 48.78], [-8.86, 1.04, 48.78], [-8.99, 2.87, 47.81], [-8.99, -0.59, 48.08], [-0.87, 6.06, 47.09], [-7.11, 3.15, 47.09], [-8.8, 1.49, 46.08], [-9.18, -2.67, 46.08], [-0.66, 4.61, 45.26], [-7.32, 1.14, 45.2], [-7.02, 2.69, 44.39], [-0.96, 6.53, 44.39], [-9.3, 1.33, 43.48], [-8.69, -2.51, 43.49], [-8.99, -0.59, 42.6], [-8.99, 2.87, 42.67], [-7.54, 2.54, 41.74], [-0.44, 6.67, 41.74], [-8.78, -1.99, 40.85], [-9.2, 0.81, 40.85], [-7.32, 1.14, 39.99], [-0.65, 4.61, 39.92], [-0.35, 6.15, 39.1], [-7.63, 3.06, 39.1], [-9.3, -2.13, 38.22], [-8.69, 0.95, 38.22], [-8.99, 2.87, 37.33], [-8.99, -0.59, 37.4], [-0.87, 6.0, 36.45], [-7.1, 3.21, 36.44], [-8.78, 1.5, 35.56], [-9.19, -2.65, 35.58], [-0.65, 4.61, 34.76], [-7.31, 1.14, 34.68], [-7.05, 2.68, 33.8], [-0.91, 6.52, 33.86], [-9.3, 1.36, 32.91], [-8.64, -2.5, 32.93], [-9.0, -0.57, 32.28], [-9.01, 2.91, 32.1], [-7.54, 2.69, 31.05], [-0.41, 6.75, 31.19], [-5.79, 1.24, 48.78], [-5.52, 4.51, 48.78], [-5.66, -0.59, 47.81], [-5.66, 2.87, 48.08], [-7.54, -0.87, 47.09], [-3.78, -0.32, 47.09], [-5.47, 4.96, 46.08], [-5.85, 0.79, 46.08], [-7.33, -2.32, 45.26], [-3.99, 4.61, 45.2], [-3.69, -0.78, 44.39], [-7.63, -0.4, 44.39], [-5.96, 4.8, 43.48], [-5.35, 0.95, 43.49], [-5.66, 2.87, 42.6], [-5.66, -0.59, 42.67], [-4.2, -0.92, 41.74], [-7.11, -0.26, 41.74], [-5.44, 1.47, 40.85], [-5.87, 4.27, 40.85], [-3.99, 4.61, 39.99], [-7.32, -2.32, 39.92], [-7.02, -0.78, 39.1], [-4.3, -0.4, 39.1], [-5.96, 1.33, 38.22], [-5.35, 4.42, 38.22], [-5.66, -0.59, 37.33], [-5.66, 2.87, 37.4], [-7.53, -0.93, 36.47], [-3.78, -0.27, 36.45], [-5.45, 4.95, 35.5], [-5.84, 0.8, 35.53], [-7.33, -2.31, 34.74], [-3.98, 4.62, 34.62], [-3.61, -0.77, 33.84], [-7.66, -0.41, 33.92], [-5.89, 4.83, 32.66], [-5.47, 0.91, 32.74], [-5.67, 2.84, 32.19], [-5.7, -0.62, 31.6], [-3.96, -0.47, 31.16], [-7.47, -0.14, 31.24], [-2.46, 4.71, 48.78], [-2.19, 1.04, 48.78], [-2.32, 2.87, 47.81], [-2.32, -0.59, 48.08], [-4.21, 2.6, 47.09], [-0.44, 3.15, 47.09], [-2.13, 1.49, 46.08], [-2.52, 4.26, 46.08], [-3.99, 1.14, 45.26], [-0.66, 1.14, 45.2], [-0.35, 2.69, 44.39], [-4.29, 3.06, 44.39], [-2.63, 1.33, 43.48], [-2.02, 4.42, 43.49], [-2.32, -0.59, 42.6], [-2.32, 2.87, 42.67], [-0.87, 2.54, 41.74], [-3.77, 3.21, 41.74], [-2.11, 4.94, 40.85], [-2.54, 0.81, 40.85], [-0.65, 1.14, 39.99], [-3.99, 1.14, 39.92], [-3.69, 2.69, 39.1], [-0.96, 3.06, 39.1], [-2.63, 4.8, 38.22], [-2.02, 0.95, 38.22], [-2.32, 2.87, 37.33], [-2.32, -0.59, 37.4], [-4.21, 2.54, 36.43], [-0.44, 3.21, 36.45], [-2.15, 1.48, 35.56], [-2.53, 4.24, 35.51], [-3.99, 1.11, 34.69], [-0.68, 1.14, 34.71], [-0.41, 2.69, 33.88], [-4.29, 3.06, 33.77], [-2.52, 1.37, 32.82], [-2.08, 4.36, 32.74], [-2.25, -0.6, 32.1], [-2.3, 2.84, 31.9], [-0.71, 2.7, 31.0], [-3.87, 2.86, 30.96]], "relaxed_positions_A": [[-5.99, 1.16, 8.76], [-7.99, 2.31, 9.54], [-7.99, 2.31, 11.99], [-7.99, 0.0, 12.81], [-8.0, 0.0, 15.26], [-6.0, 1.15, 16.08], [-6.0, 1.15, 18.53], [-8.0, 2.31, 19.34], [-8.0, 2.31, 21.79], [-8.0, 0.0, 22.61], [-7.99, 0.02, 25.07], [-5.98, 1.16, 25.92], [-5.95, 1.02, 28.41], [-7.96, 2.29, 29.03], [-5.99, 1.16, 7.22], [-1.99, 1.16, 8.76], [-3.99, 2.31, 9.54], [-3.99, 2.31, 11.99], [-3.99, 0.0, 12.81], [-4.0, 0.0, 15.26], [-2.0, 1.15, 16.08], [-2.0, 1.15, 18.53], [-4.0, 2.31, 19.34], [-4.0, 2.31, 21.79], [-4.0, 0.0, 22.61], [-3.99, 0.01, 25.06], [-2.01, 1.16, 25.94], [-1.93, 0.97, 28.42], [-3.94, 2.34, 28.97], [-1.99, 1.16, 7.22], [-3.99, 4.62, 8.76], [-5.99, -1.15, 9.54], [-5.99, -1.15, 11.99], [-5.99, 3.47, 12.81], [-6.0, 3.46, 15.26], [-4.0, 4.62, 16.08], [-4.0, 4.62, 18.53], [-6.0, -1.15, 19.34], [-6.0, -1.15, 21.79], [-6.0, 3.46, 22.61], [-5.99, 3.44, 25.04], [-3.99, 4.61, 25.78], [-3.96, 4.64, 28.18], [-5.95, -1.33, 29.18], [-3.99, 4.62, 7.22], [-7.99, -2.31, 8.76], [-9.99, -1.15, 9.54], [-9.99, -1.15, 11.99], [-10.0, 3.47, 12.81], [0.0, 0.0, 15.26], [-8.0, -2.31, 16.08], [-8.0, -2.31, 18.53], [-10.0, -1.15, 19.34], [-10.0, -1.15, 21.79], [0.0, 0.0, 22.61], [-0.02, -0.0, 25.07], [-7.99, -2.32, 25.8], [-7.93, -2.34, 28.22], [0.07, 2.21, 29.07], [-7.99, -2.31, 7.22], [-9.99, 1.16, 8.76], [-1.99, 5.78, 9.54], [-1.99, 5.78, 11.99], [-1.99, 3.47, 12.81], [-2.0, 3.46, 15.26], [0.0, 4.62, 16.08], [0.0, 4.62, 18.53], [-2.0, 5.77, 19.34], [-2.0, 5.77, 21.79], [-2.0, 3.46, 22.61], [-1.97, 3.46, 25.07], [-9.98, 1.17, 25.93], [-0.06, 4.56, 28.42], [-2.07, 5.6, 29.36], [-9.99, 1.16, 7.22], [-9.33, -2.12, 48.71], [-9.07, 1.15, 48.71], [-9.2, 2.98, 47.75], [-9.2, -0.49, 48.02], [-1.08, 6.17, 47.02], [-7.32, 3.25, 47.02], [-9.01, 1.6, 46.02], [-9.39, -2.57, 46.02], [-0.86, 4.71, 45.2], [-7.53, 1.25, 45.14], [-7.23, 2.79, 44.32], [-1.17, 6.63, 44.32], [-9.5, 1.44, 43.42], [-8.89, -2.41, 43.42], [-9.2, -0.49, 42.53], [-9.2, 2.98, 42.6], [-7.75, 2.65, 41.67], [-0.65, 6.78, 41.67], [-8.98, -1.89, 40.79], [-9.41, 0.91, 40.79], [-7.53, 1.25, 39.93], [-0.86, 4.71, 39.86], [-0.56, 6.26, 39.04], [-7.84, 3.17, 39.04], [-9.5, -2.03, 38.16], [-8.89, 1.06, 38.16], [-9.2, 2.98, 37.27], [-9.2, -0.49, 37.34], [-1.07, 6.1, 36.42], [-7.32, 3.32, 36.41], [-8.99, 1.6, 35.49], [-9.4, -2.54, 35.52], [-0.86, 4.72, 34.68], [-7.52, 1.24, 34.57], [-7.28, 2.8, 33.75], [-1.13, 6.63, 33.84], [-9.52, 1.47, 32.8], [-8.84, -2.39, 32.86], [-9.26, -0.49, 32.11], [-9.2, 3.02, 32.02], [-7.72, 2.8, 30.99], [-0.63, 6.94, 31.2], [-6.0, 1.34, 48.71], [-5.73, 4.61, 48.71], [-5.87, -0.49, 47.75], [-5.87, 2.98, 48.02], [-7.75, -0.76, 47.02], [-3.98, -0.21, 47.02], [-5.67, 5.06, 46.02], [-6.06, 0.9, 46.02], [-7.53, -2.22, 45.2], [-4.2, 4.71, 45.14], [-3.9, -0.67, 44.32], [-7.84, -0.3, 44.32], [-6.17, 4.9, 43.42], [-5.56, 1.06, 43.42], [-5.86, 2.98, 42.53], [-5.86, -0.49, 42.6], [-4.41, -0.82, 41.67], [-7.32, -0.15, 41.67], [-5.65, 1.58, 40.79], [-6.08, 4.38, 40.79], [-4.2, 4.71, 39.93], [-7.53, -2.22, 39.86], [-7.23, -0.67, 39.04], [-4.5, -0.3, 39.04], [-6.17, 1.44, 38.16], [-5.56, 4.52, 38.16], [-5.86, -0.49, 37.27], [-5.86, 2.98, 37.34], [-7.73, -0.82, 36.43], [-3.99, -0.15, 36.42], [-5.65, 5.05, 35.46], [-6.07, 0.92, 35.49], [-7.53, -2.18, 34.65], [-4.18, 4.73, 34.54], [-3.86, -0.63, 33.82], [-7.92, -0.31, 33.85], [-6.08, 4.93, 32.7], [-5.71, 1.03, 32.75], [-5.89, 2.94, 32.11], [-5.91, -0.54, 31.58], [-4.17, -0.26, 31.14], [-7.62, -0.04, 31.19], [-2.67, 4.81, 48.71], [-2.4, 1.15, 48.71], [-2.53, 2.98, 47.75], [-2.53, -0.49, 48.02], [-4.41, 2.7, 47.02], [-0.65, 3.25, 47.02], [-2.34, 1.6, 46.02], [-2.72, 4.36, 46.02], [-4.2, 1.25, 45.2], [-0.86, 1.25, 45.14], [-0.56, 2.79, 44.32], [-4.5, 3.17, 44.32], [-2.84, 1.44, 43.42], [-2.23, 4.52, 43.42], [-2.53, -0.49, 42.53], [-2.53, 2.98, 42.6], [-1.08, 2.65, 41.67], [-3.98, 3.31, 41.67], [-2.31, 5.04, 40.79], [-2.74, 0.91, 40.79], [-0.86, 1.25, 39.93], [-4.2, 1.25, 39.86], [-3.9, 2.79, 39.04], [-1.17, 3.17, 39.04], [-2.84, 4.9, 38.16], [-2.23, 1.06, 38.16], [-2.53, 2.98, 37.27], [-2.53, -0.49, 37.34], [-4.41, 2.64, 36.41], [-0.65, 3.32, 36.42], [-2.35, 1.58, 35.54], [-2.74, 4.36, 35.5], [-4.2, 1.22, 34.63], [-0.88, 1.26, 34.63], [-0.6, 2.81, 33.83], [-4.53, 3.16, 33.75], [-2.77, 1.47, 32.88], [-2.41, 4.51, 32.85], [-2.47, -0.49, 32.05], [-2.58, 2.98, 31.98], [-1.07, 2.92, 31.12], [-4.1, 2.94, 30.98]], "largest_force_eV_per_A": 0.078}, "notes_on_the_results": {"warnings": ["Alone, the slab of Ge has states deep in its gap, as a face that isn't fully reconstructed does. Its bare levels, the dipole and the work may therefore be far from a real surface's, and so may the line-up where the crystals hardly bond.", "The joined cell has next to no gap in r²SCAN, so the offsets depend on how the states there are filled."]}, "run_times": ["structure search with the learned potential PET-MAD and D3 (201 atoms): 489 s on 16 vCPUs (AMD EPYC).", "r²SCAN+rVV10 potentials and edges of a bulk crystal in our DFT code, 2 runs (2 to 12 atoms): 3 to 6 s each on 16 vCPUs (AMD EPYC).", "HSE06 band edges of a bulk crystal in our DFT code, 2 runs (2 to 12 atoms): 4 to 11 s each on 16 vCPUs (AMD EPYC).", "r²SCAN+rVV10 relaxation of a slab in our DFT code, 3 runs (75 to 201 atoms): 117 to 2,869 s each on 16 vCPUs (AMD EPYC, Intel Xeon).", "r²SCAN+rVV10 single point of a slab in our DFT code, 3 runs (75 to 201 atoms): 51 to 385 s each on 16 vCPUs (AMD EPYC, Intel Xeon)."]}